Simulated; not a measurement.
{"formula": "Pb2Gd2O7", "space_group": "Fd-3m", "property": "band gap", "method": {"name": "HSE06, without phonons or spin–orbit coupling, but for the values that name the coupling", "program": "dft", "known_error": "In our tests on 150 semiconductors to which it gave 1 to 4 eV, HSE06 missed the measured gap by 0.3 eV on average, and was up to about 1 eV too narrow in ionic ones."}, "notes": ["That is with the moments along c, and is only an estimate, since a magnet's band edges may be other states in the two methods.", "The remaining notes are on the crystal's structure and ground state.", "r²SCAN can choose the wrong magnetic order, or give one to a crystal that really has none."], "values": {"band_gap_eV": 2.26, "gap_type": "direct", "valence_top_at": "Γ", "conduction_bottom_at": "Γ", "least_direct_gap_eV": 2.26, "band_gap_with_spin_orbit_eV": 2.23}, "structure": {"origin_choice": 2, "cell": {"a": 10.748}, "sites": [["Pb", "16c", 0, 0, 0], ["Gd", "16d", 0.5, 0.5, 0.5], ["O", "8b", 0.375, 0.375, 0.375], ["O", "48f", 0.3455, 0.125, 0.125]], "relaxed_in": "r²SCAN", "starting_structure": "a guess, made by putting other elements into another crystal's structure, and relaxing or resizing it with learned potentials"}, "ground_state": {"method": "r²SCAN", "program": "dft", "energy_above_hull_meV_per_atom": 0, "band_gap_eV": 1.47, "band_gap_with_spin_orbit_eV": 1.45, "magnetic_order": "antiferromagnetic"}, "notes_on_the_results": {"notes": ["The gap with spin–orbit coupling is HSE06's, less the 0.03 eV that the coupling takes from the gap in r²SCAN on this structure."]}, "run_times": {"this_property": ["HSE06 single point with band energies (22 atoms, 3×3×3 k-mesh, bands at 4 k-points, spin-polarised): 77 s on 16 vCPUs (Intel Xeon)."]}}